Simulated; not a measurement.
{"series": "Adsorption of the compounds MCl5 on bare rutile TiO₂(110)", "what_changes": "the central atom M", "about": "These values are gathered from the members' own records, and the series may have further members that aren't given here. A pair of members is compared in the methods that have both. The methods disagree on it if two put it in opposite orders, each by more than any stated margin, and it's otherwise too close to tell if one is within that margin. Signs are counted likewise. A percentage is null where the mean size is within the margin. Agreement between methods doesn't show that they're right.", "quantities": [{"quantity": "adsorption energy, in eV", "methods_and_checks": ["Plane-wave PAW DFT, with one adsorbate in a periodic slab's cell. A learned potential proposed the poses, r²SCAN+rVV10 relaxed the best, and the other functionals took its lowest structure, which they relaxed again on metals and left as it was elsewhere, so another form may be lower in them. Each value is for the lowest structure found in which the adsorbate stays whole, counted from the clean slab and the free adsorbate, and is negative for binding. A member that reacted in every start, or in effect in its lowest structure, is missing. Reactions weren't searched for and no barrier was calculated, so a member with no remark on a lower product may be only metastable too. Members can also differ in their cell, as each one's coverage shows, and unlike surfaces in their slab's thickness and in how fully they're ended."], "members": [{"member": "MoCl5", "note": "0.9 per nm²; Cl bonded to the surface's Ti at 2.77 Å; the search also met a lower product of a reaction, at -3.06 eV in r²SCAN+rVV10; its class is unchecked against measurements", "r²SCAN+rVV10": -1.02, "rev-vdW-DF2": -0.83, "RPBE-D3": -0.85, "HSE06-D3": -1.29, "ωB97M-V": -1.06}, {"member": "TaCl5", "note": "0.9 per nm²; Cl bonded to the surface's Ti at 2.87 Å; the search also met a lower product of a reaction, at -2.65 eV in r²SCAN+rVV10; its class is unchecked against measurements", "r²SCAN+rVV10": -0.88, "rev-vdW-DF2": -0.7, "RPBE-D3": -0.72, "HSE06-D3": -1.15, "ωB97M-V": -0.94}, {"member": "WCl5", "note": "0.9 per nm²; W bonded to the surface's O at 1.90 Å; the search also met a lower product of a reaction, at -3.26 eV in r²SCAN+rVV10; its class is unchecked against measurements; its own record has a doubt", "r²SCAN+rVV10": -1.31, "rev-vdW-DF2": -1.29, "RPBE-D3": -1.32, "HSE06-D3": -1.27}], "agreement": {"margin": 0.05, "all methods": {"on_each_member's_sign": {"agree": 3, "disagree": 0}, "on_each_pair's_order": {"agree": 2, "disagree": 0, "too_close_to_tell": 1}}, "rev-vdW-DF2 against r²SCAN+rVV10": {"on_each_member's_sign": {"agree": 3, "disagree": 0}, "on_each_pair's_order": {"agree": 3, "disagree": 0}, "mean_difference": 0.13, "mean_absolute_difference_as_percent_of_the_mean_size": 12.1, "mean_absolute_difference_in_changes_between_members_as_percent_of_their_mean_size": 39.5}, "RPBE-D3 against r²SCAN+rVV10": {"on_each_member's_sign": {"agree": 3, "disagree": 0}, "on_each_pair's_order": {"agree": 3, "disagree": 0}, "mean_difference": 0.107, "mean_absolute_difference_as_percent_of_the_mean_size": 10.6, "mean_absolute_difference_in_changes_between_members_as_percent_of_their_mean_size": 41.9}, "HSE06-D3 against r²SCAN+rVV10": {"on_each_member's_sign": {"agree": 3, "disagree": 0}, "on_each_pair's_order": {"agree": 2, "disagree": 0, "too_close_to_tell": 1}, "mean_difference": -0.167, "mean_absolute_difference_as_percent_of_the_mean_size": 18.1, "mean_absolute_difference_in_changes_between_members_as_percent_of_their_mean_size": 72.1}, "ωB97M-V against r²SCAN+rVV10": {"on_each_member's_sign": {"agree": 2, "disagree": 0}, "on_each_pair's_order": {"agree": 1, "disagree": 0}, "mean_difference": -0.05, "mean_absolute_difference_as_percent_of_the_mean_size": 5.3, "mean_absolute_difference_in_changes_between_members_as_percent_of_their_mean_size": 14.3}}}]}